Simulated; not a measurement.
{"formula": "SrAgP2O7", "space_group": "P2_1/c", "property": "magnetic ground state among collinear orders", "method": {"name": "r²SCAN", "program": "dft", "known_error": "On insulators without a U in our tests, it told rightly whether a magnet has a net moment or is an antiferromagnet in 124 of 135, missed measured ordered moments by 0.4 μB on average, and gave an order to 9 of 22 that really have none. Its competing phases and elements may have used any of our builds. Put on one zero, their energies agreed within 0.13 meV per atom in nine of ten, but about one magnetic run in fifty ended in another state."}, "notes": ["The moments are spins alone, and a site's is that within a sphere whose radius is about 0.4 of its atom's shortest bond.", "A label such as O1 counts that element's sites, in the structure's order."], "caution": "Some of these results are doubtful; see the notes after them.", "structure": {"cell": {"a": 5.534, "b": 8.405, "c": 13.769, "beta": 113.57}, "sites": [["Ag", "4e", 0.1778, 0.1435, 0.3935], ["Sr", "4e", 0.4916, 0.6613, 0.7761], ["P", "4e", 0.0903, 0.5397, 0.3391], ["P", "4e", 0.1778, 0.7008, 0.9851], ["O", "4e", 0.0068, 0.1297, 0.8492], ["O", "4e", 0.1127, 0.1643, 0.5387], ["O", "4e", 0.1642, 0.1288, 0.2297], ["O", "4e", 0.1933, 0.6147, 0.4559], ["O", "4e", 0.265, 0.6084, 0.9079], ["O", "4e", 0.3065, 0.5558, 0.2992], ["O", "4e", 0.3615, 0.6832, 0.0993]], "relaxed_in": "r²SCAN", "starting_structure": "a guess, made by putting other elements into another crystal's structure, and relaxing or resizing it with learned potentials"}, "values": {"magnetic_order": "antiferromagnetic", "kind_of_order_is_decided_in_this_method": true, "net_moment_μB_per_formula_unit": 0.0, "site_moments_μB": {"Ag": [0.49, -0.49], "O1": [0.08, -0.08], "O2": [0.09, -0.09], "O3": [0.06, -0.06], "O5": [0.09, -0.09]}, "list_of_orders": [{"order": "spins opposed in all of the Ag–Ag pairs at 4.33 Å, none at 4.79 Å, all at 5.53 Å and all at 5.56 Å", "energy_meV_per_magnetic_atom": -3.0}, {"order": "the ground state's order (spins opposed in none of the Ag–Ag pairs at 4.33 Å, none at 4.79 Å, none at 5.53 Å and all at 5.56 Å)", "energy_meV_per_magnetic_atom": -3.0}, {"order": "spins opposed in none of the Ag–Ag pairs at 4.33 Å, all at 4.79 Å, all at 5.53 Å and all at 5.56 Å", "energy_meV_per_magnetic_atom": -1.5}, {"order": "spins opposed in all of the Ag–Ag pairs at 4.33 Å, none at 4.79 Å, all at 5.53 Å and half at 5.56 Å", "energy_meV_per_magnetic_atom": -1.5}, {"order": "parallel spins", "energy_meV_per_magnetic_atom": 0}]}, "ground_state": {"method": "r²SCAN", "program": "dft", "energy_above_hull_meV_per_atom": 0}, "notes_on_the_results": {"notes": ["By their coarse meshes of k-points, the list's energies can be several meV off.", "Spins are parallel out to 5.53 Å, and opposed in all of the Ag–Ag pairs at 5.56 Å and in none at 6.99 Å. The spins form (001) layers 2.7 to 3.6 Å apart, two up and two down.", "This is the lowest state found from 14 collinear starts. The list's distances and energies, per Ag, are from rougher runs with fewer k-points, on the structure relaxed from parallel spins. With the full k-points, and relaxed only where that promised a gain, this state lies 3.0 meV per Ag below parallel spins. Relaxing this order promised next to no gain, so its structure is the one to which the parallel start relaxed. The list leaves out further states, from −1.5 up.", "Without a U, the gap in r²SCAN of a compound with moments on an open d shell can be several times too narrow."]}}